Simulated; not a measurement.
{"series": "Wet etching by OH⁻ with N(CH₃)₄⁺, with 3 further water molecules: Si–Si bonds of a centre with OH in cages cut from silicon", "what_changes": "the site", "about": "These values are gathered from the members' own records, and the series may have further members that aren't given here. A pair of members is compared in the methods that have both. The methods disagree on it if two put it in opposite orders, each by more than any stated margin, and it's otherwise too close to tell if one is within that margin. Signs are counted likewise. A percentage is null where the mean size is within the margin. Agreement between methods doesn't show that they're right.", "quantities": [{"quantity": "the free-energy barrier at 25 °C, in kJ/mol, as the largest rise from the separate reactants, their complex or an intermediate", "methods_and_checks": ["Each cluster is a free molecule, whose name gives the bond that breaks after a dash, or as atoms 1 and 2 of its SMILES, and one step's rate isn't a film's etch rate. The functionals' values are def2-TZVPD single points by PySCF 2.15.1, in SMD water unless another continuum is named, on B3LYP-D4's structures, which a learned potential proposed, and with B3LYP-D4's vibrations. Any CCSD(T) is Psi4 1.11's DLPNO, with MP2's correction to the basis limit and ωB97M-V's solvation. The separate reactants are the cluster alone, and the etchant with its waters, each at 1 mol/L but for water, which is pure. Every method's barrier is along the path whose top is the lowest found by ωB97M-V, though it may start from a minimum beside that path, and every method's highest free energy is on that same path, which needn't be the lowest by the other methods. These calculations missed their check against measurements. ωB97M-V's barriers are 13 kJ/mol (17%) off on average for molecules in water, and order 49 of 53 clearly different pairs rightly, but its differences are about as far off as the measured ones are large. Against films' etch rates it's 27 kJ/mol (30%) off for Si, Ge and their compounds, and 44 (54%) too low for metals' oxides. It orders only 24 of 35 clear pairs of films rightly, and wrongly makes nitride faster than silica in dilute HF, and Ge slower than Si in H₂O₂.", "Water's own path also runs in such a bath, so a barrier above water's doesn't mean that this etchant slows the step.", "The etchant's parts start together, and the cost of bringing them together from a dilute bath is left out."], "members": [{"member": "Si(OH)–Si at a corner of a ten-atom cage cut from silicon and capped with H, as on a (111) face", "note": "Direct. Its zero leaves out the coming together of C₄H₁₂N⁺ and OH⁻ from a dilute bath, whose free energy is +6 kJ/mol by ωB97M-V at 1 mol/L, from three waters round each. Its record lists a doubt.", "ωB97M-V": 68.1, "PBE0-D3(BJ)": 72.3, "r²SCAN-D4": 67.9, "LC-ωPBE-D3(BJ)": 73.8, "ωB97M-V in C-PCM": 63.7}, {"member": "Si(OH)₂–Si on an edge of a ten-atom cage cut from silicon and capped with H, as on a (100) face", "note": "Associative. Its zero leaves out the coming together of C₄H₁₂N⁺ and OH⁻ from a dilute bath, whose free energy is +6 kJ/mol by ωB97M-V at 1 mol/L, from three waters round each.", "ωB97M-V": 56.3, "PBE0-D3(BJ)": 61.9, "r²SCAN-D4": 59.6, "LC-ωPBE-D3(BJ)": 57.6, "ωB97M-V in C-PCM": 58.4}], "agreement": {"margin": 4.0, "all methods": {"on_each_member's_sign": {"agree": 2, "disagree": 0}, "on_each_pair's_order": {"agree": 1, "disagree": 0}}, "PBE0-D3(BJ) against ωB97M-V": {"on_each_member's_sign": {"agree": 2, "disagree": 0}, "on_each_pair's_order": {"agree": 1, "disagree": 0}, "mean_difference": 4.9, "mean_absolute_difference_as_percent_of_the_mean_size": 7.9, "mean_absolute_difference_in_changes_between_members_as_percent_of_their_mean_size": 11.9}, "r²SCAN-D4 against ωB97M-V": {"on_each_member's_sign": {"agree": 2, "disagree": 0}, "on_each_pair's_order": {"agree": 1, "disagree": 0}, "mean_difference": 1.55, "mean_absolute_difference_as_percent_of_the_mean_size": 2.8, "mean_absolute_difference_in_changes_between_members_as_percent_of_their_mean_size": 29.7}, "LC-ωPBE-D3(BJ) against ωB97M-V": {"on_each_member's_sign": {"agree": 2, "disagree": 0}, "on_each_pair's_order": {"agree": 1, "disagree": 0}, "mean_difference": 3.5, "mean_absolute_difference_as_percent_of_the_mean_size": 5.6, "mean_absolute_difference_in_changes_between_members_as_percent_of_their_mean_size": 37.3}, "ωB97M-V in C-PCM against ωB97M-V": {"on_each_member's_sign": {"agree": 2, "disagree": 0}, "on_each_pair's_order": {"agree": 1, "disagree": 0}, "mean_difference": -1.15, "mean_absolute_difference_as_percent_of_the_mean_size": 5.2, "mean_absolute_difference_in_changes_between_members_as_percent_of_their_mean_size": 55.1}}}, {"quantity": "the path's highest free energy above the separate reactants at 25 °C, in kJ/mol", "methods_and_checks": ["Each cluster is a free molecule, whose name gives the bond that breaks after a dash, or as atoms 1 and 2 of its SMILES, and one step's rate isn't a film's etch rate. The functionals' values are def2-TZVPD single points by PySCF 2.15.1, in SMD water unless another continuum is named, on B3LYP-D4's structures, which a learned potential proposed, and with B3LYP-D4's vibrations. Any CCSD(T) is Psi4 1.11's DLPNO, with MP2's correction to the basis limit and ωB97M-V's solvation. The separate reactants are the cluster alone, and the etchant with its waters, each at 1 mol/L but for water, which is pure. Every method's barrier is along the path whose top is the lowest found by ωB97M-V, though it may start from a minimum beside that path, and every method's highest free energy is on that same path, which needn't be the lowest by the other methods. These calculations missed their check against measurements. ωB97M-V's barriers are 13 kJ/mol (17%) off on average for molecules in water, and order 49 of 53 clearly different pairs rightly, but its differences are about as far off as the measured ones are large. Against films' etch rates it's 27 kJ/mol (30%) off for Si, Ge and their compounds, and 44 (54%) too low for metals' oxides. It orders only 24 of 35 clear pairs of films rightly, and wrongly makes nitride faster than silica in dilute HF, and Ge slower than Si in H₂O₂.", "Water's own path also runs in such a bath, so a barrier above water's doesn't mean that this etchant slows the step.", "The etchant's parts start together, and the cost of bringing them together from a dilute bath is left out."], "members": [{"member": "Si(OH)–Si at a corner of a ten-atom cage cut from silicon and capped with H, as on a (111) face", "ωB97M-V": 42.2, "PBE0-D3(BJ)": 45.1, "r²SCAN-D4": 40.6, "LC-ωPBE-D3(BJ)": 50.8, "ωB97M-V in C-PCM": 34.4}, {"member": "Si(OH)₂–Si on an edge of a ten-atom cage cut from silicon and capped with H, as on a (100) face", "ωB97M-V": 31.4, "PBE0-D3(BJ)": 35.0, "r²SCAN-D4": 31.3, "LC-ωPBE-D3(BJ)": 38.8, "ωB97M-V in C-PCM": 24.9}], "agreement": {"margin": 4.0, "all methods": {"on_each_member's_sign": {"agree": 2, "disagree": 0}, "on_each_pair's_order": {"agree": 1, "disagree": 0}}, "PBE0-D3(BJ) against ωB97M-V": {"on_each_member's_sign": {"agree": 2, "disagree": 0}, "on_each_pair's_order": {"agree": 1, "disagree": 0}, "mean_difference": 3.25, "mean_absolute_difference_as_percent_of_the_mean_size": 8.8, "mean_absolute_difference_in_changes_between_members_as_percent_of_their_mean_size": 6.5}, "r²SCAN-D4 against ωB97M-V": {"on_each_member's_sign": {"agree": 2, "disagree": 0}, "on_each_pair's_order": {"agree": 1, "disagree": 0}, "mean_difference": -0.85, "mean_absolute_difference_as_percent_of_the_mean_size": 2.3, "mean_absolute_difference_in_changes_between_members_as_percent_of_their_mean_size": 13.9}, "LC-ωPBE-D3(BJ) against ωB97M-V": {"on_each_member's_sign": {"agree": 2, "disagree": 0}, "on_each_pair's_order": {"agree": 1, "disagree": 0}, "mean_difference": 8.0, "mean_absolute_difference_as_percent_of_the_mean_size": 21.7, "mean_absolute_difference_in_changes_between_members_as_percent_of_their_mean_size": 11.1}, "ωB97M-V in C-PCM against ωB97M-V": {"on_each_member's_sign": {"agree": 2, "disagree": 0}, "on_each_pair's_order": {"agree": 1, "disagree": 0}, "mean_difference": -7.15, "mean_absolute_difference_as_percent_of_the_mean_size": 19.4, "mean_absolute_difference_in_changes_between_members_as_percent_of_their_mean_size": 12.0}}}]}